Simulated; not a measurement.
{"formula": "Rb4PoO", "space_group": "Cmcm", "property": "band gap", "method": {"name": "HSE06, without phonons or spin–orbit coupling, but for the values that name the coupling", "program": "dft", "known_error": "In our tests on 150 semiconductors to which it gave 1 to 4 eV, HSE06 missed the measured gap by 0.3 eV on average, and was up to about 1 eV too narrow in ionic ones."}, "notes": ["The change that spin–orbit coupling makes to the gap is from HSE06 made self-consistent with it.", "In our tests on 16 gaps under 4 eV, HSE06 with the coupling was 0.2 eV narrower than measured on average, and it can be 1 eV narrower in an ionic crystal.", "Coordinates of k are in the reciprocal axes of the conventional cell.", "The remaining notes are on the crystal's structure and ground state.", "Nearly all the compounds of Po from which the hull is built are copies of like elements' compounds, so a missing competing phase is likelier than usual."], "values": {"band_gap_eV": 1.81, "gap_type": "indirect", "valence_top_at": "zone-boundary point k = (0, 1, 0)", "conduction_bottom_at": "Γ", "least_direct_gap_eV": 1.86, "least_direct_gap_at": "Γ", "band_gap_with_spin_orbit_eV": 1.68, "least_direct_gap_with_spin_orbit_eV": 1.8}, "structure": {"cell": {"a": 5.75, "b": 19.111, "c": 7.939}, "sites": [["Rb", "4a", 0, 0, 0], ["Rb", "4c", 0, 0.4203, 0.25], ["Rb", "8f", 0, 0.1899, 0.5074], ["Po", "4c", 0, 0.6229, 0.25], ["O", "4c", 0, 0.8975, 0.25]], "relaxed_in": "r²SCAN+rVV10", "starting_structure": "a guess, made by putting other elements into another crystal's structure, with its cell estimated from like compounds, by learned potentials and a fit to DFT's volumes"}, "ground_state": {"method": "r²SCAN+rVV10", "program": "dft", "energy_above_hull_meV_per_atom": 16, "band_gap_eV": 1.08, "band_gap_with_spin_orbit_eV": 1.06, "magnetic_order": "none"}, "run_times": {"this_property": ["HSE06 single point (12 atoms, 48 k-points): 30 s on 32 vCPUs (Intel Xeon).", "HSE06 single point with band energies (12 atoms, 15 k-points, bands at 1 k-point): 22 s on 16 vCPUs (Intel Xeon).", "HSE06+SOC single point with band energies (12 atoms, 15 k-points, bands at 1 k-point): 4.3 min on 32 vCPUs (Intel Xeon).", "Together these used 2.7 vCPU-hours."]}}